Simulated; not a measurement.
{"formula": "PuTaN3", "space_group": "Pnma", "property": "effective masses", "method": {"name": "r²SCAN without spin–orbit coupling or phonons, as the bare bands' conductivity masses, averaged over each edge's carriers at 300 K", "program": "The DFT code and BoltzTraP2 26.3.1", "known_error": "We have no test on magnets or on f bands, whose masses depend strongly on the functional."}, "notes": ["A carrier's mass is the harmonic mean over directions.", "The distance to the next band is the least at one k-point, among the states within 0.1 eV of the edge.", "The masses are averaged over magnetic domains.", "The moments are held in their order, which a real crystal may have lost at 300 K. Another order, even of nearly the same energy, can halve or double a heavy mass.", "In reality an actinide's 5f bands are much changed by spin–orbit coupling and by correlation, which are left out, so the figures for any edge that is made of them are only a rough guide.", "The remaining notes are on the crystal's structure and ground state.", "A partly filled 5f shell has several states in r²SCAN, and a calculation can end in one that is up to 0.1 eV per atom above the lowest, with another gap and another ranking of the magnetic orders.", "r²SCAN puts the filled 5f levels of plutonium too high and the empty ones too low, so the real gap may be much wider than r²SCAN's.", "r²SCAN can choose the wrong magnetic order, or give one to a crystal that really has none."], "caution": "Some of these results are doubtful; see the notes after them.", "structure": {"cell": {"a": 5.706, "b": 7.914, "c": 5.506}, "sites": [["Pu", "4c", 0.053, 0.25, 0.4937], ["Ta", "4a", 0, 0, 0], ["N", "4c", 0.4647, 0.25, 0.6001], ["N", "8d", 0.187, 0.5494, 0.6853]], "relaxed_in": "r²SCAN", "starting_structure": "a guess, made by putting other elements into another crystal's structure, and relaxing or resizing it with learned potentials"}, "values": {"electron_mass_mₑ": 2.1, "electron_masses_by_direction_mₑ": {"along c": 1.7, "along b": 1.9, "along a": 3.2}, "electron_density_of_states_mass_mₑ": 1.5, "effective_density_of_conduction_states_at_300_K_per_cm3": 4.7e+19, "distance_to_the_next_conduction_band_of_its_spin_eV": 0.03, "hole_mass_mₑ": 0.53, "hole_masses_by_direction_mₑ": {"along b": 0.34, "along c": 0.6, "along a": 0.95}, "hole_density_of_states_mass_mₑ": 0.47, "effective_density_of_valence_states_at_300_K_per_cm3": 8.2e+18, "distance_to_the_next_valence_band_of_its_spin_eV": 0.07}, "ground_state": {"method": "r²SCAN", "program": "dft", "energy_above_hull_meV_per_atom": 0, "magnetic_order": "antiferromagnetic"}, "notes_on_the_results": {"notes": ["The gap of these bands, 0.70 eV, is well under HSE06's, 1.44, so their edges may be other states than the real ones, or have other shapes.", "The magnetic cell is twice as large as the crystal's primitive cell. That folds the bands, so the next band can be the same one, brought from another wavevector.", "The remaining notes are on the crystal's structure and ground state.", "The ground state's moments on plutonium are the spins alone, without the orbital moments that spin–orbit coupling brings. The real moments on plutonium, and their order, may be quite different, or they may vanish.", "The ground state's band edges weren't searched for again with spin–orbit coupling, so its gap with that may be too wide."]}, "run_times": {"this_property": ["r²SCAN single point with band energies, 8 runs (40 atoms, 80 k-points, spin-polarised): from 86 s (bands at 110 k-points) to 6.4 min (bands at 160 k-points) on 16 vCPUs, summing to 27 min.", "BoltzTraP2, band interpolation and Boltzmann transport (40 atoms, 32 bands, 367 irreducible k-points): 32 s on 4 vCPUs (Intel Xeon).", "Together these used 7.2 vCPU-hours."]}}